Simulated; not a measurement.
{"series": "Diffusion of B in place of Si, with one Si vacancy, along grain boundaries of MoSi2 (C11b)", "what_changes": "the boundary", "about": "These values are gathered from the members' own records, and the series may have further members that aren't given here. A pair of members is compared in the methods that have both. The methods disagree on it if two put it in opposite orders, each by more than any stated margin, and it's otherwise too close to tell if one is within that margin. Signs are counted likewise. A percentage is null where the mean size is within the margin. Agreement between methods doesn't show that they're right.", "quantities": [{"quantity": "migration barrier in the easiest direction, in eV"}, {"quantity": "segregation energy of the lowest state, in eV (negative where it's bound)", "methods_and_checks": [{"for": ["(103)[010] symmetric tilt boundary", "(211) twin boundary", "(114)[1-10] symmetric tilt boundary"], "about": "r²SCAN forms and saddles in the DFT code, from a learned potential's search, with the other methods as single points on those structures, scaled to their own lattices. They're at 0 K, with one defect in a small periodic cell. Each migration barrier counts from the lowest state in its own cell, so a boundary that binds the mover can have a higher one than the crystal and still carry more. A migration barrier leaves out the cost of forming the defect. Antisites weren't sought beside a guest, while one of the host's own defects stands for any small group that was found with that atom less or more. Too few measurements could be compared to pass or fail our migration barriers in conducting compounds. The mean error of r²SCAN was 1.56 eV for 3 loosely measured activation energies of guests in films of TiN (205% of their size, with all of ours too high). Such measurements disagree widely, and a film may have open gaps between its grains. The perfect crystal's energy, from which a segregation energy counts, is corrected to a cell of 432 sites, by a method's own change there, or else by that of r²SCAN (or RPBE, for RPBE+D4). In MoSi2 and WSi2 a defect's energy can converge slowly with the cell's size. So a weak binding's sign may differ at a lower coverage. "}, {"for": ["(112)[1-10] symmetric tilt boundary"], "about": "r²SCAN forms and saddles in the DFT code, from a learned potential's search, with the other methods as single points on those structures, scaled to their own lattices. They're at 0 K, with one defect in a small periodic cell. Each migration barrier counts from the lowest state in its own cell, so a boundary that binds the mover can have a higher one than the crystal and still carry more. A migration barrier leaves out the cost of forming the defect. Antisites weren't sought beside a guest, while one of the host's own defects stands for any small group that was found with that atom less or more. Too few measurements could be compared to pass or fail our migration barriers in conducting compounds. The mean error of r²SCAN was 1.56 eV for 3 loosely measured activation energies of guests in films of TiN (205% of their size, with all of ours too high). Such measurements disagree widely, and a film may have open gaps between its grains. In MoSi2 and WSi2 a defect's energy can converge slowly with the cell's size. So a weak binding's sign may differ at a lower coverage. For Si sites at this twin the two cells' errors mostly cancel, so the perfect crystal's usual cell is kept. "}], "members": [{"member": "(103)[010] symmetric tilt boundary", "r²SCAN": -2.27, "PBEsol": -2.03, "RPBE": -1.98}, {"member": "(211) twin boundary", "note": "For B in place of Si, with one Si vacancy, at the boundary: its highest hop along [1-20] moves 4 atoms at once, by 7.5 Å in all, in a cell only 8.4 Å wide, so its barrier may depend on that width.", "r²SCAN": -2.02, "PBEsol": -1.93, "RPBE": -1.76}, {"member": "(112)[1-10] symmetric tilt boundary", "r²SCAN": -3.17, "PBEsol": -3.24, "RPBE": -2.91}, {"member": "(114)[1-10] symmetric tilt boundary", "r²SCAN": -3.44, "PBEsol": -3.4, "RPBE": -3.17}], "agreement": {"margin": 0.05, "all methods": {"on_each_member's_sign": {"agree": 4, "disagree": 0}, "on_each_pair's_order": {"agree": 6, "disagree": 0}}, "PBEsol against r²SCAN": {"on_each_member's_sign": {"agree": 4, "disagree": 0}, "on_each_pair's_order": {"agree": 6, "disagree": 0}, "mean_difference": 0.075, "mean_absolute_difference_as_percent_of_the_mean_size": 4.0, "mean_absolute_difference_in_changes_between_members_as_percent_of_their_mean_size": 19.0}, "RPBE against r²SCAN": {"on_each_member's_sign": {"agree": 4, "disagree": 0}, "on_each_pair's_order": {"agree": 6, "disagree": 0}, "mean_difference": 0.27, "mean_absolute_difference_as_percent_of_the_mean_size": 9.9, "mean_absolute_difference_in_changes_between_members_as_percent_of_their_mean_size": 1.9}}}, {"quantity": "migration barrier in the easiest direction less the perfect crystal's, in eV"}, {"quantity": "activation energy of that mover's dilute flux in the easiest direction less the perfect crystal's, in eV (with the segregation energy counted)"}]}